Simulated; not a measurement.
{"formula": "Ba3MnN4", "space_group": "Pbca", "property": "magnetic ground state among collinear orders", "method": {"name": "r²SCAN", "program": "dft", "known_error": "On metals of V to Ni other than oxides and halides in our tests, it told rightly whether a magnet has a net moment or is an antiferromagnet in 82 of 96, made strong magnets' net moments 14% too large on average, and gave moments to 13 of 22 that have no magnetic order. Its competing phases and elements may have used any of our builds. Put on one zero, their energies agreed within 0.13 meV per atom in nine of ten, but about one magnetic run in fifty ended in another state."}, "notes": ["The moments are spins alone, and a site's is that within a sphere whose radius is about 0.4 of its atom's shortest bond.", "The polarisation is averaged over about 0.1 eV.", "r²SCAN can give a metal moments that are too large, or that the real one lacks, and can choose the wrong order."], "caution": "Some of these results are doubtful; see the notes after them.", "structure": {"cell": {"a": 10.188, "b": 11.74, "c": 10.511}, "sites": [["Ba", "8c", 0.0324, 0.1062, 0.1266], ["Ba", "8c", 0.1202, 0.645, 0.0296], ["Ba", "8c", 0.1971, 0.1186, 0.7287], ["Mn", "8c", 0.2007, 0.1127, 0.4046], ["N", "8c", 0.0811, 0.0184, 0.3521], ["N", "8c", 0.1291, 0.2197, 0.4911], ["N", "8c", 0.193, 0.5393, 0.5033], ["N", "8c", 0.2141, 0.6679, 0.2763]], "relaxed_in": "r²SCAN", "starting_structure": "a guess, made by putting other elements into another crystal's structure, and relaxing or resizing it with learned potentials"}, "values": {"magnetic_order": "ferromagnetic", "kind_of_order_is_decided_in_this_method": true, "net_moment_μB_per_formula_unit": 1.0, "magnetisation_T": 0.074, "site_moments_μB": {"Mn": 0.78}, "spin_polarisation_at_fermi_level_percent": 100, "whole_band_gap_of_the_insulating_spin_eV": 1.69, "list_of_orders": [{"order": "parallel spins", "energy_meV_per_magnetic_atom": 0}, {"order": "spins opposed in all of the Mn–Mn pairs at 5.27 Å, none at 5.96 Å and all at 6.04 Å", "energy_meV_per_magnetic_atom": 8.6}, {"order": "spins opposed in none of the Mn–Mn pairs at 5.27 Å, half at 5.96 Å and none at 6.04 Å", "energy_meV_per_magnetic_atom": 10.3}, {"order": "spins opposed in none of the Mn–Mn pairs at 5.27 Å, half at 5.96 Å and half at 6.04 Å", "energy_meV_per_magnetic_atom": 11.0}]}, "ground_state": {"method": "r²SCAN", "program": "dft", "energy_above_hull_meV_per_atom": 0}, "notes_on_the_results": {"notes": ["By their coarse meshes of k-points, the list's energies can be several meV off.", "This is the lowest state found from 16 collinear starts. The list's distances and energies, per Mn, are from rougher runs with fewer k-points, on the structure relaxed from parallel spins. With the two compared states relaxed and with the full k-points, the best other state lies 5.7 meV per Mn higher. The list leaves out further states, from +11.5 up.", "The ground state's Fermi level lies about 0.6 eV above a gap of about 0.9 eV, with 8 electrons between them for every 64 atoms. It is a half-metal, with its gap in the minority spin.", "Without a U, r²SCAN may turn an insulating nitride with moments into a metal: in our tests HSE06 opened a gap of over 0.3 eV in 12 of 40 such metals."]}}